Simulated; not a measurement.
{"series": "Wet etching by H₂O₂ with NH₃, as an oxidant, with 3 further water molecules: Ge–SiH₃, with H or SiH₃ on the centre", "what_changes": "the number of SiH₃ groups on the centre", "about": "These values are gathered from the members' own records, and the series may have further members that aren't given here. A pair of members is compared in the methods that have both. The methods disagree on it if two put it in opposite orders, each by more than any stated margin, and it's otherwise too close to tell if one is within that margin. Signs are counted likewise. A percentage is null where the mean size is within the margin. Agreement between methods doesn't show that they're right.", "quantities": [{"quantity": "the free-energy barrier at 25 °C, in kJ/mol, as the largest rise from the separate reactants, their complex or an intermediate", "methods_and_checks": ["Each cluster is a free molecule, whose name gives the bond that breaks after a dash, or as atoms 1 and 2 of its SMILES, and one step's rate isn't a film's etch rate. The functionals' values are def2-TZVPD single points by PySCF 2.15.1, in SMD water unless another continuum is named, on B3LYP-D4's structures, which a learned potential proposed, and with B3LYP-D4's vibrations. Any CCSD(T) is Psi4 1.11's DLPNO, with MP2's correction to the basis limit and ωB97M-V's solvation. The separate reactants are the cluster alone, and the etchant with its waters, each at 1 mol/L but for water, which is pure. Every method's barrier is along the path whose top is the lowest found by ωB97M-V, though it may start from a minimum beside that path, and every method's highest free energy is on that same path, which needn't be the lowest by the other methods. These calculations missed their check against measurements. ωB97M-V's barriers are 13 kJ/mol (17%) off on average for molecules in water, and order 49 of 53 clearly different pairs rightly, but its differences are about as far off as the measured ones are large. Against films' etch rates it's 27 kJ/mol (30%) off for Si, Ge and their compounds, and 44 (54%) too low for metals' oxides. It orders only 24 of 35 clear pairs of films rightly, and wrongly makes nitride faster than silica in dilute HF, and Ge slower than Si in H₂O₂.", "In our oxidations by peroxides, ωB97M-V is on average 14 kJ/mol (about 12% of the barrier) above CCSD(T) at 100 highest saddles whose O–O is over 1.7 Å, by up to 49, but on average level with it at 292 shorter ones. So a barrier with a long O–O is probably too high, and its choice between two mechanisms with unlike O–O lengths is unreliable.", "The products' complex is the lowest oxidised form that was found, which may lie further steps beyond the last saddle.", "The etchant's parts start together, and the cost of bringing them together from a dilute bath is left out."], "members": [{"member": "GeH₃–SiH₃", "note": "Oxidation in several steps. Its zero leaves out the coming together of NH₃ and H₂O₂ from a dilute bath, whose free energy is +3 kJ/mol by ωB97M-V at 1 mol/L, from three waters round each.", "ωB97M-V": 82.6, "PBE0-D3(BJ)": 73.8, "r²SCAN-D4": 54.0, "ωB97M-V in C-PCM": 83.9}, {"member": "GeH₂(SiH₃)–SiH₃", "note": "Oxidation in several steps. Its zero leaves out the coming together of NH₃ and H₂O₂ from a dilute bath, whose free energy is +3 kJ/mol by ωB97M-V at 1 mol/L, from three waters round each. Its record lists a doubt.", "ωB97M-V": 78.0, "LC-ωPBE-D3(BJ)": 102.9, "ωB97M-V in C-PCM": 85.1}, {"member": "GeH(SiH₃)₂–SiH₃", "note": "Oxidation in several steps. Its zero leaves out the coming together of NH₃ and H₂O₂ from a dilute bath, whose free energy is +3 kJ/mol by ωB97M-V at 1 mol/L, from three waters round each.", "ωB97M-V": 77.7, "PBE0-D3(BJ)": 71.6, "r²SCAN-D4": 56.4, "LC-ωPBE-D3(BJ)": 105.4, "ωB97M-V in C-PCM": 83.0}, {"member": "Ge(SiH₃)₃–SiH₃", "note": "Oxidation in several steps. Its zero leaves out the coming together of NH₃ and H₂O₂ from a dilute bath, whose free energy is +3 kJ/mol by ωB97M-V at 1 mol/L, from three waters round each.", "ωB97M-V": 63.9, "PBE0-D3(BJ)": 67.1, "r²SCAN-D4": 57.4, "ωB97M-V in C-PCM": 70.2}]}, {"quantity": "the path's highest free energy above the separate reactants at 25 °C, in kJ/mol", "methods_and_checks": ["Each cluster is a free molecule, whose name gives the bond that breaks after a dash, or as atoms 1 and 2 of its SMILES, and one step's rate isn't a film's etch rate. The functionals' values are def2-TZVPD single points by PySCF 2.15.1, in SMD water unless another continuum is named, on B3LYP-D4's structures, which a learned potential proposed, and with B3LYP-D4's vibrations. Any CCSD(T) is Psi4 1.11's DLPNO, with MP2's correction to the basis limit and ωB97M-V's solvation. The separate reactants are the cluster alone, and the etchant with its waters, each at 1 mol/L but for water, which is pure. Every method's barrier is along the path whose top is the lowest found by ωB97M-V, though it may start from a minimum beside that path, and every method's highest free energy is on that same path, which needn't be the lowest by the other methods. These calculations missed their check against measurements. ωB97M-V's barriers are 13 kJ/mol (17%) off on average for molecules in water, and order 49 of 53 clearly different pairs rightly, but its differences are about as far off as the measured ones are large. Against films' etch rates it's 27 kJ/mol (30%) off for Si, Ge and their compounds, and 44 (54%) too low for metals' oxides. It orders only 24 of 35 clear pairs of films rightly, and wrongly makes nitride faster than silica in dilute HF, and Ge slower than Si in H₂O₂.", "In our oxidations by peroxides, ωB97M-V is on average 14 kJ/mol (about 12% of the barrier) above CCSD(T) at 100 highest saddles whose O–O is over 1.7 Å, by up to 49, but on average level with it at 292 shorter ones. So a barrier with a long O–O is probably too high, and its choice between two mechanisms with unlike O–O lengths is unreliable.", "The products' complex is the lowest oxidised form that was found, which may lie further steps beyond the last saddle.", "The etchant's parts start together, and the cost of bringing them together from a dilute bath is left out."], "members": [{"member": "GeH₃–SiH₃", "ωB97M-V": 82.6, "PBE0-D3(BJ)": 73.8, "r²SCAN-D4": 54.0, "ωB97M-V in C-PCM": 83.9}, {"member": "GeH₂(SiH₃)–SiH₃", "ωB97M-V": 78.0, "LC-ωPBE-D3(BJ)": 102.9, "ωB97M-V in C-PCM": 85.1}, {"member": "GeH(SiH₃)₂–SiH₃", "ωB97M-V": 77.7, "PBE0-D3(BJ)": 71.6, "r²SCAN-D4": 56.4, "LC-ωPBE-D3(BJ)": 105.4, "ωB97M-V in C-PCM": 83.0}, {"member": "Ge(SiH₃)₃–SiH₃", "ωB97M-V": 63.9, "PBE0-D3(BJ)": 67.1, "r²SCAN-D4": 57.4, "ωB97M-V in C-PCM": 70.2}]}]}